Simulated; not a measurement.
{"material": "Pna2₁ MgSiN₂(010) on P4₁2₁2 TeO₂(100)", "family": "junctions of semiconductors and insulators", "design": {"substrate": "TeO2", "film": "MgSiN2", "fit": 1}, "method": "One abrupt interface between two stoichiometric slabs in vacuum, at 0 K, with the film strained to the substrate. Indices are on the axes of each space group's standard setting. Each crystal was relaxed beforehand in r²SCAN+rVV10 in VASP. The learned potential PET-MAD ranked its faces and endings, and with D3 chose the arrangement, and but for magnetic metals and some other magnets set the film's thinning and inner displacements and each slab's far face, which DFT holds as they are. r²SCAN+rVV10 in our DFT code (PAW, 480 eV, dipole correction) relaxed up to 6 Å on each side of the interface, and the same atoms of each slab alone, for up to three pairs of endings. The values are those of the pair with the highest work of separation less the cost of its two cuts, which is the potential's less what the bare slabs gain in DFT. Band edges are those of the unstrained bulk crystals in HSE06, plus any spin–orbit shift from r²SCAN in VASP, lined up by the atoms' potentials in each slab's middle, and followed to the interface along any field there.", "check_against_measurements": {"summary": "The valence offsets were compared with published measurements on 103 pairs, whatever face was measured, and the conduction offsets on 40, many of them derived from measured gaps. They were 0.91 and 0.93 eV off (root mean square). Half of the valence offsets were within 0.38 eV, but 19 missed by over 1 eV, and the worst by 3.9 eV. Sorted afterwards, those with a face that is said to be made neutral by a partly filled plane, or with a warning of a field, did no better than predicting no change, and those with a gap of over 6 eV were about 1.2 eV off. The work and the dipole are unchecked. About a fifth of the library was added after this comparison: most of its magnets, ordered alloys and semimetals, every crystal of over 24 atoms, and those with Pr, Nd or a noble gas.", "properties": {"valence offset": {"bar": "missed, with a mean error in a change of 0.92 eV, against a bar of 0.35 and 1.76 for predicting no change", "least_change_taken_as_resolved": "0.95 eV"}, "conduction offset": {"bar": "missed, with a mean error in a change of 0.70 eV, against a bar of 0.35 and 1.42 for predicting no change", "least_change_taken_as_resolved": "0.95 eV"}}}, "warnings": ["Nothing tests how far the two crystals would react in time, or whether this interface could be grown. Other faces, endings or oxygen contents can give very different values."], "caution": "Some of these results are doubtful; see the notes after them.", "substrate": {"formula": "TeO2", "space_group": "P4_12_12", "lattice_lengths_A": [4.776, 4.776, 7.6], "face": "(100)", "cells_in_the_ending": 1, "outer_planes_before_relaxing": "Te, O at 0.5 Å, O₂ at 1.1 Å, O at 1.6 Å (the cut goes through a plane of Te₂, and leaves it partly filled, with Te)", "on_the_relaxed_bare_face": "each element's outermost atom lies at a depth of 0.0 Å for Te and 0.2 Å for O", "hse06_gap_eV": 4.13, "r2scan_rvv10_gap_without_spin_orbit_coupling_eV": 3.46, "spin_orbit_coupling_included": true, "bare_ionisation_energy_eV": 6.53, "bare_electron_affinity_eV": 2.41}, "film": {"formula": "MgSiN2", "space_group": "Pna2_1", "lattice_lengths_A": [5.261, 6.445, 4.974], "face": "(010)", "cells_in_the_ending": 1, "outer_planes_before_relaxing": "MgSiN, N at 0.4 Å, MgSiN at 1.7 Å, N at 2.0 Å", "on_the_relaxed_bare_face": "each element's outermost atom lies at a depth of 0.0 Å for N, 0.2 Å for Mg and 0.5 Å for Si", "note": "The lattice lengths are the unstrained crystal's, and the bare levels the strained film's.", "hse06_gap_eV": 5.59, "r2scan_rvv10_gap_without_spin_orbit_coupling_eV": 4.77, "spin_orbit_coupling_included": false, "bare_ionisation_energy_eV": 6.4, "bare_electron_affinity_eV": 0.82}, "fit": "3 cells of MgSiN₂(010) on 2 of TeO₂(100), with [001] along [010], in 72.6 Å² and 240 atoms; the film is strained by −3.7% and −4.0% in the plane and +3.7% along its normal", "values": {"valence_offset_eV": 0.63, "conduction_offset_eV": 2.1, "work_of_separation_J_per_m2": 1.53, "shortest_distance_across_A": 1.69, "interface_dipole_eV": 0.51, "alignment": "staggered (type II), with the lower conduction edge in TeO₂ and the higher valence edge in MgSiN₂"}, "standard_errors": {}, "definitions": {"valence_offset_eV": "The film's valence edge less the substrate's.", "conduction_offset_eV": "The film's conduction edge less the substrate's.", "work_of_separation_J_per_m2": "The energy to part the interface into two relaxed slabs, with the film still strained.", "shortest_distance_across_A": "The shortest distance between an atom of the substrate and one of the film.", "interface_dipole_eV": "How far joining raises the film's levels against the substrate's, from where a common vacuum level puts them."}, "search": ["the learned potential PET-MAD, with D3's dispersion, relaxed 64 placings of 2 pairs of endings, and has a work of separation of 1.39 J/m² for this one", "TeO₂ ends, before relaxing and in one cell of its face, in Te, O at 0.5 Å, O₂ at 1.1 Å, O at 1.6 Å (the cut goes through a plane of Te₂, and leaves it partly filled, with Te)", "MgSiN₂ ends, before relaxing and in one cell of its face, in MgSiN, N at 0.4 Å, MgSiN at 1.7 Å, N at 2.0 Å"], "other_endings": ["in the same DFT with MgSiN₂ ending in another arrangement of the same planes, which ranks 0.30 J/m² behind: valence offset +0.67 eV, conduction offset +2.13 eV, dipole +0.54 eV and work of separation 1.07 J/m², with a bare ionisation energy of 6.41 eV for MgSiN₂ and Si–O nearest across (its joined cell's furthest atom, of O, moved 1.77 Å; less sure, for a rearranged joined cell and the start of a reaction or of mixing)"], "bonding": "shortest distance across 1.69 Å (Si–O, the film's atom first); contacts within 1.17 times their covalent radii and 0.7 Å of both atoms' shortest: Si–O 2.8 per nm² at 1.69–1.71 Å, Mg–O 2.8 per nm² at 1.89–2.09 Å, N–Te 2.8 per nm² at 1.93–1.99 Å", "structure": {"cell_A": [[4.776, 0.0, 0.0], [0.0, 15.2, 0.0], [0.0, 0.0, 53.76]], "symbols": "Te O O O O Te Te O O O O Te Te O O O O Te Te O O O O Te Te O O O O Te Te O O O O Te Te O O O O Te Te O O O O Te Te O O O O Te Te O O O O Te Te O O O O Te Te O O O O Te Te O O O O Te Te O O O O Te Te O O O O Te Te O O O O Te N Mg Si N N Si Mg N N Mg Si N N Si Mg N N Mg Si N N Si Mg N N Mg Si N N Si Mg N N Mg Si N N Si Mg N N Mg Si N N Si Mg N N Mg Si N N Si Mg N N Mg Si N N Si Mg N N Mg Si N N Si Mg N N Mg Si N N Si Mg N N Mg Si N N Si Mg N N Mg Si N N Si Mg N N Mg Si N N Si Mg N N Mg Si N N Si Mg N N Mg Si N N Si Mg N N Mg Si N N Si Mg N N Mg Si N N Si Mg N N Mg Si N N Si Mg N", "substrate_atoms": 96, "positions_from_the_learned_potential_A": [[4.68, 15.11, 7.33], [3.18, 6.4, 7.5], [1.65, 4.14, 8.3], [4.06, 1.51, 8.06], [0.88, 6.99, 8.88], [2.24, 5.55, 9.28], [2.48, 2.03, 9.53], [3.62, 3.41, 10.12], [0.72, 5.25, 10.72], [3.12, 0.58, 10.62], [1.24, 2.41, 11.18], [0.12, 3.82, 11.78], [4.64, 0.01, 11.95], [3.52, 6.19, 12.49], [1.73, 4.29, 13.05], [4.12, 1.41, 13.12], [1.16, 7.11, 13.62], [2.28, 5.7, 14.17], [2.5, 1.9, 14.39], [3.62, 3.31, 14.93], [0.66, 5.21, 15.43], [3.04, 0.49, 15.51], [1.23, 2.39, 16.01], [0.11, 3.8, 16.56], [4.67, 0.0, 16.77], [3.54, 6.19, 17.32], [1.73, 4.29, 17.82], [4.12, 1.41, 17.9], [1.16, 7.11, 18.4], [2.28, 5.7, 18.94], [2.5, 1.9, 19.16], [3.62, 3.31, 19.71], [0.66, 5.21, 20.21], [3.04, 0.49, 20.29], [1.29, 2.44, 20.91], [0.08, 3.85, 21.4], [4.74, 15.16, 21.29], [3.49, 6.13, 22.23], [1.43, 4.35, 22.95], [4.13, 1.28, 22.58], [1.0, 7.23, 23.55], [1.78, 5.67, 24.28], [2.56, 1.43, 23.73], [4.0, 2.66, 24.64], [0.44, 5.13, 25.52], [2.97, 0.1, 24.93], [1.49, 2.11, 26.41], [4.51, 2.91, 26.41], [4.68, 7.51, 7.33], [3.18, 14.0, 7.5], [1.65, 11.74, 8.3], [4.06, 9.11, 8.06], [0.88, 14.59, 8.88], [2.24, 13.15, 9.28], [2.48, 9.63, 9.53], [3.62, 11.01, 10.12], [0.72, 12.85, 10.72], [3.12, 8.18, 10.62], [1.24, 10.01, 11.18], [0.12, 11.42, 11.78], [4.64, 7.61, 11.95], [3.52, 13.79, 12.49], [1.73, 11.89, 13.05], [4.12, 9.01, 13.12], [1.16, 14.71, 13.62], [2.28, 13.3, 14.17], [2.5, 9.5, 14.39], [3.62, 10.91, 14.93], [0.66, 12.81, 15.43], [3.04, 8.09, 15.51], [1.23, 9.99, 16.01], [0.11, 11.4, 16.56], [4.67, 7.6, 16.77], [3.54, 13.79, 17.32], [1.73, 11.89, 17.82], [4.12, 9.01, 17.9], [1.16, 14.71, 18.4], [2.28, 13.3, 18.94], [2.5, 9.5, 19.16], [3.62, 10.91, 19.71], [0.66, 12.81, 20.21], [3.04, 8.09, 20.29], [1.21, 9.95, 20.78], [0.14, 11.39, 21.37], [4.55, 7.56, 21.75], [3.84, 13.71, 22.05], [1.78, 11.94, 22.5], [3.81, 9.09, 22.79], [1.64, 14.97, 22.71], [2.29, 13.38, 23.68], [2.94, 9.6, 24.44], [4.05, 11.23, 24.57], [0.56, 13.47, 24.51], [3.96, 8.7, 25.65], [1.51, 11.87, 26.37], [4.48, 12.47, 26.05], [1.51, 7.06, 46.43], [2.09, 9.03, 46.28], [4.76, 7.35, 45.93], [4.11, 8.9, 45.97], [4.13, 6.35, 44.71], [4.56, 4.68, 44.53], [2.11, 6.48, 44.55], [1.49, 4.54, 44.34], [3.88, 9.18, 43.05], [4.47, 7.22, 42.84], [2.17, 9.03, 42.86], [1.77, 7.36, 42.65], [1.76, 4.82, 41.4], [2.17, 6.5, 41.19], [4.46, 4.68, 41.18], [3.87, 6.64, 40.99], [1.49, 7.07, 39.72], [2.07, 9.02, 39.53], [4.56, 7.21, 39.51], [4.14, 8.88, 39.3], [4.14, 6.34, 38.06], [4.56, 4.67, 37.85], [2.07, 6.49, 37.83], [1.49, 4.54, 37.64], [3.87, 9.17, 36.38], [4.46, 7.22, 36.19], [2.17, 9.03, 36.17], [1.75, 7.36, 35.96], [1.75, 4.83, 34.72], [2.17, 6.5, 34.51], [4.46, 4.68, 34.49], [3.87, 6.64, 34.3], [1.49, 7.07, 33.04], [2.07, 9.04, 32.85], [4.56, 7.21, 32.84], [4.14, 8.87, 32.65], [4.17, 6.31, 31.42], [4.61, 4.66, 31.12], [2.12, 6.42, 31.26], [1.55, 4.5, 30.96], [3.83, 9.28, 29.76], [4.52, 7.38, 29.73], [2.14, 9.09, 29.59], [1.75, 7.4, 29.53], [1.9, 4.99, 28.06], [2.46, 6.54, 28.29], [4.75, 5.3, 27.58], [3.93, 7.07, 27.81], [1.51, 12.13, 46.43], [2.09, 14.1, 46.28], [4.76, 12.42, 45.93], [4.11, 13.97, 45.97], [4.13, 11.42, 44.71], [4.56, 9.74, 44.53], [2.11, 11.55, 44.55], [1.49, 9.61, 44.34], [3.88, 14.24, 43.05], [4.47, 12.29, 42.84], [2.17, 14.1, 42.86], [1.77, 12.42, 42.65], [1.76, 9.89, 41.4], [2.17, 11.56, 41.19], [4.46, 9.75, 41.18], [3.87, 11.7, 40.99], [1.49, 12.14, 39.72], [2.07, 14.09, 39.53], [4.56, 12.27, 39.51], [4.14, 13.94, 39.3], [4.14, 11.41, 38.06], [4.56, 9.74, 37.85], [2.07, 11.56, 37.83], [1.49, 9.6, 37.64], [3.87, 14.24, 36.38], [4.46, 12.28, 36.19], [2.17, 14.1, 36.17], [1.75, 12.43, 35.96], [1.75, 9.89, 34.72], [2.17, 11.56, 34.51], [4.46, 9.75, 34.49], [3.87, 11.7, 34.3], [1.49, 12.14, 33.04], [2.07, 14.09, 32.83], [4.56, 12.29, 32.84], [4.15, 13.96, 32.61], [4.12, 11.47, 31.4], [4.52, 9.81, 31.22], [2.05, 11.62, 31.14], [1.44, 9.69, 31.04], [3.88, 14.14, 29.62], [4.43, 12.08, 29.41], [2.15, 14.04, 29.4], [1.74, 12.35, 29.18], [1.59, 9.71, 28.1], [2.11, 11.28, 27.83], [4.36, 9.19, 27.57], [3.81, 11.29, 27.54], [1.51, 2.0, 46.43], [2.09, 3.97, 46.28], [4.76, 2.28, 45.93], [4.11, 3.84, 45.97], [4.13, 1.28, 44.71], [4.56, 14.81, 44.53], [2.11, 1.42, 44.55], [1.49, 14.67, 44.34], [3.88, 4.11, 43.05], [4.47, 2.16, 42.84], [2.17, 3.97, 42.86], [1.77, 2.29, 42.65], [1.76, 14.96, 41.4], [2.17, 1.43, 41.19], [4.46, 14.82, 41.18], [3.87, 1.57, 40.99], [1.49, 2.0, 39.72], [2.07, 3.96, 39.53], [4.56, 2.14, 39.51], [4.14, 3.81, 39.3], [4.14, 1.28, 38.06], [4.56, 14.81, 37.85], [2.07, 1.42, 37.83], [1.49, 14.67, 37.64], [3.87, 4.1, 36.38], [4.46, 2.15, 36.19], [2.17, 3.96, 36.17], [1.75, 2.29, 35.96], [1.75, 14.96, 34.72], [2.17, 1.43, 34.51], [4.46, 14.82, 34.49], [3.87, 1.57, 34.3], [1.49, 2.0, 33.04], [2.09, 3.93, 32.84], [4.55, 2.12, 32.81], [4.16, 3.8, 32.58], [4.16, 1.26, 31.32], [4.55, 14.75, 31.1], [2.06, 1.39, 31.11], [1.48, 14.6, 30.9], [3.96, 4.17, 29.59], [4.47, 2.2, 29.49], [2.24, 4.01, 29.45], [1.78, 2.34, 29.21], [1.71, 14.96, 28.01], [2.13, 1.38, 27.82], [4.46, 14.79, 27.73], [3.84, 1.48, 27.56]], "relaxed_positions_A": [[4.68, 15.11, 7.33], [3.18, 6.4, 7.5], [1.65, 4.14, 8.3], [4.06, 1.51, 8.06], [0.88, 6.99, 8.88], [2.24, 5.55, 9.28], [2.48, 2.03, 9.53], [3.62, 3.41, 10.12], [0.72, 5.25, 10.72], [3.12, 0.58, 10.62], [1.24, 2.41, 11.18], [0.12, 3.82, 11.78], [4.64, 0.01, 11.95], [3.52, 6.19, 12.49], [1.73, 4.29, 13.05], [4.12, 1.41, 13.12], [1.16, 7.11, 13.62], [2.28, 5.7, 14.17], [2.5, 1.9, 14.39], [3.62, 3.31, 14.93], [0.66, 5.21, 15.43], [3.04, 0.49, 15.51], [1.23, 2.39, 16.01], [0.11, 3.8, 16.56], [4.67, 0.0, 16.77], [3.54, 6.19, 17.32], [1.73, 4.29, 17.82], [4.12, 1.41, 17.9], [1.16, 7.11, 18.4], [2.28, 5.7, 18.94], [2.5, 1.9, 19.16], [3.62, 3.31, 19.71], [0.66, 5.21, 20.21], [3.04, 0.49, 20.29], [1.25, 2.4, 20.85], [0.13, 3.84, 21.39], [4.71, 15.17, 21.36], [3.69, 6.18, 22.18], [1.71, 4.35, 22.63], [4.09, 1.32, 22.63], [1.31, 7.29, 23.21], [2.09, 5.71, 23.9], [2.55, 1.44, 23.82], [3.85, 2.69, 24.79], [0.64, 5.26, 25.02], [2.97, 0.08, 24.98], [1.34, 2.03, 26.47], [4.42, 2.95, 26.56], [4.68, 7.51, 7.33], [3.18, 14.0, 7.5], [1.65, 11.74, 8.3], [4.06, 9.11, 8.06], [0.88, 14.59, 8.88], [2.24, 13.15, 9.28], [2.48, 9.63, 9.53], [3.62, 11.01, 10.12], [0.72, 12.85, 10.72], [3.12, 8.18, 10.62], [1.24, 10.01, 11.18], [0.12, 11.42, 11.78], [4.64, 7.61, 11.95], [3.52, 13.79, 12.49], [1.73, 11.89, 13.05], [4.12, 9.01, 13.12], [1.16, 14.71, 13.62], [2.28, 13.3, 14.17], [2.5, 9.5, 14.39], [3.62, 10.91, 14.93], [0.66, 12.81, 15.43], [3.04, 8.09, 15.51], [1.23, 9.99, 16.01], [0.11, 11.4, 16.56], [4.67, 7.6, 16.77], [3.54, 13.79, 17.32], [1.73, 11.89, 17.82], [4.12, 9.01, 17.9], [1.16, 14.71, 18.4], [2.28, 13.3, 18.94], [2.5, 9.5, 19.16], [3.62, 10.91, 19.71], [0.66, 12.81, 20.21], [3.04, 8.09, 20.29], [1.23, 9.98, 20.82], [0.15, 11.43, 21.4], [4.68, 7.61, 21.61], [3.83, 13.73, 22.11], [1.75, 11.96, 22.55], [4.03, 9.06, 22.79], [1.62, 14.98, 22.78], [2.26, 13.39, 23.75], [3.03, 9.53, 24.37], [4.11, 11.14, 24.57], [0.56, 13.48, 24.61], [3.96, 8.61, 25.62], [1.46, 11.78, 26.4], [4.45, 12.38, 26.07], [1.42, 6.97, 46.49], [2.0, 8.94, 46.34], [4.67, 7.26, 45.98], [4.02, 8.81, 46.03], [4.05, 6.26, 44.76], [4.47, 4.58, 44.58], [2.02, 6.39, 44.6], [1.4, 4.45, 44.39], [3.79, 9.08, 43.11], [4.38, 7.13, 42.89], [2.08, 8.94, 42.92], [1.68, 7.26, 42.71], [1.67, 4.73, 41.46], [2.08, 6.41, 41.25], [4.37, 4.59, 41.23], [3.79, 6.54, 41.04], [1.4, 6.98, 39.78], [1.98, 8.93, 39.58], [4.47, 7.11, 39.57], [4.06, 8.79, 39.36], [4.06, 6.25, 38.12], [4.47, 4.58, 37.9], [1.99, 6.4, 37.89], [1.4, 4.44, 37.7], [3.79, 9.08, 36.43], [4.37, 7.12, 36.24], [2.08, 8.94, 36.23], [1.67, 7.27, 36.02], [1.67, 4.73, 34.77], [2.08, 6.41, 34.56], [4.37, 4.59, 34.55], [3.79, 6.54, 34.36], [1.4, 6.98, 33.09], [1.99, 8.94, 32.9], [4.47, 7.13, 32.9], [4.07, 8.81, 32.69], [4.07, 6.25, 31.47], [4.44, 4.58, 31.21], [2.03, 6.33, 31.31], [1.37, 4.42, 31.0], [3.81, 9.13, 29.77], [4.52, 7.2, 29.71], [2.11, 8.95, 29.6], [1.76, 7.24, 29.53], [1.74, 4.86, 28.02], [2.5, 6.31, 28.33], [5.05, 5.7, 26.82], [3.9, 6.94, 27.77], [1.42, 12.04, 46.49], [2.0, 14.01, 46.34], [4.67, 12.32, 45.98], [4.02, 13.88, 46.03], [4.05, 11.32, 44.76], [4.47, 9.65, 44.58], [2.02, 11.46, 44.6], [1.4, 9.52, 44.39], [3.79, 14.15, 43.11], [4.38, 12.2, 42.89], [2.08, 14.01, 42.92], [1.68, 12.33, 42.71], [1.67, 9.8, 41.46], [2.08, 11.47, 41.25], [4.37, 9.66, 41.23], [3.79, 11.61, 41.04], [1.4, 12.04, 39.78], [1.98, 14.0, 39.58], [4.47, 12.18, 39.57], [4.06, 13.85, 39.36], [4.06, 11.32, 38.12], [4.47, 9.65, 37.9], [1.99, 11.46, 37.89], [1.4, 9.51, 37.7], [3.79, 14.14, 36.43], [4.37, 12.19, 36.24], [2.08, 14.0, 36.23], [1.67, 12.33, 36.02], [1.67, 9.8, 34.77], [2.08, 11.47, 34.56], [4.37, 9.66, 34.55], [3.79, 11.61, 34.36], [1.4, 12.04, 33.09], [1.98, 14.01, 32.88], [4.47, 12.19, 32.88], [4.06, 13.87, 32.65], [4.06, 11.36, 31.42], [4.48, 9.68, 31.23], [1.98, 11.5, 31.19], [1.41, 9.55, 31.05], [3.79, 14.09, 29.64], [4.36, 12.03, 29.45], [2.07, 13.96, 29.43], [1.69, 12.26, 29.2], [1.57, 9.61, 28.11], [2.07, 11.2, 27.87], [4.31, 9.12, 27.62], [3.78, 11.22, 27.55], [1.42, 1.9, 46.49], [2.0, 3.87, 46.34], [4.67, 2.19, 45.98], [4.02, 3.74, 46.03], [4.05, 1.19, 44.76], [4.47, 14.72, 44.58], [2.02, 1.32, 44.6], [1.4, 14.58, 44.39], [3.79, 4.02, 43.11], [4.38, 2.06, 42.89], [2.08, 3.87, 42.92], [1.68, 2.2, 42.71], [1.67, 14.86, 41.46], [2.08, 1.34, 41.25], [4.37, 14.72, 41.23], [3.79, 1.48, 41.04], [1.4, 1.91, 39.78], [1.98, 3.86, 39.58], [4.47, 2.05, 39.57], [4.06, 3.72, 39.36], [4.06, 1.18, 38.12], [4.47, 14.71, 37.9], [1.99, 1.33, 37.89], [1.4, 14.58, 37.7], [3.79, 4.01, 36.43], [4.37, 2.06, 36.24], [2.08, 3.87, 36.23], [1.67, 2.2, 36.02], [1.67, 14.87, 34.77], [2.08, 1.34, 34.56], [4.37, 14.72, 34.55], [3.79, 1.48, 34.36], [1.4, 1.91, 33.09], [1.97, 3.85, 32.89], [4.46, 2.04, 32.88], [4.05, 3.71, 32.68], [4.06, 1.17, 31.39], [4.46, 14.67, 31.14], [1.95, 1.32, 31.17], [1.4, 14.52, 30.94], [3.73, 4.05, 29.76], [4.33, 2.15, 29.6], [2.05, 3.93, 29.49], [1.59, 2.25, 29.27], [1.62, 14.89, 28.03], [2.0, 1.33, 27.88], [4.35, 14.79, 27.75], [3.71, 1.52, 27.64]], "largest_force_eV_per_A": 0.037}, "notes_on_the_results": {"warnings": ["TeO₂'s bare levels, and so the dipole, are those of its partly filled plane, and may be far from a real surface's. So may the line-up, where the crystals hardly bond.", "The joined cell has rearranged, moving an atom of O in TeO₂ by 2.0 Å and an atom of Mg in MgSiN₂ by 1.7 Å, and another search could end elsewhere.", "The crystals have begun to react or mix, and the values include that. These atoms have lost at least half of their shortest bonds to their own crystal, and are bonded to the other: 1 O of TeO₂ (from Te to Mg) and 2 O of TeO₂ (from Te to Si)."]}, "run_times": ["structure search with the learned potential PET-MAD and D3 (240 atoms): 1,831 s on 16 vCPUs (AMD EPYC).", "r²SCAN+rVV10 potentials and edges of a bulk crystal in our DFT code, 2 runs (12 to 16 atoms): 5 to 6 s each on 16 vCPUs (AMD EPYC).", "HSE06 band edges of a bulk crystal in our DFT code, 2 runs (12 to 16 atoms): 10 to 16 s each on 16 vCPUs (AMD EPYC).", "r²SCAN+rVV10 relaxation of a slab in our DFT code, 5 runs (96 to 240 atoms): 84 to 613 s each on 16 vCPUs (AMD EPYC, Intel Xeon).", "r²SCAN+rVV10 single point of a slab in our DFT code, 5 runs (96 to 240 atoms): 51 to 373 s each on 16 vCPUs (AMD EPYC, Intel Xeon)."]}